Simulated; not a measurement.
{"film": "amorphous In–Zn oxide (In:Zn = 1:1)", "defect": "one F in place of an O", "series": "F atoms in place of O in amorphous In–Zn oxide (In:Zn = 1:1), from site to site", "method": "Plane-wave PAW DFT in our DFT code, at the one k-point (¼, ¼, ¼) and at the film's own fixed lattice. r²SCAN found the structures, with the middle of a smooth cutoff at 330 eV in the searches and then at 540 eV. HSE06, DD-PBE0 and HISS are single points at those structures, at 510 eV. DD-PBE0 has 1/ε∞ = 0.248 of exact exchange, by the film's calculated ε∞, and HISS is a double range-separated hybrid. An even number of electrons was relaxed without spin, and then tested for a lower magnetic state in r²SCAN, but not in the hybrids. \"HSE06, relaxed\" is no single point, but has each structure converged again in HSE06. At each charge DFT relaxed starting structures about the site. Where a first round of those gave a form of the wanted sort, with an even number of electrons, a learned potential proposed more. The lowest form of that sort was taken, which needn't be the lowest in the cell. Where hops were searched, it then settled, step by step, into any lower minimum that it reaches with its charge kept, either over less than 0.2 eV or, if that minimum is no hop away, by a way no higher than its lowest hop. The film wasn't annealed about it. At +1 it's the ion F⁻ at the chosen O's site, or within 2.5 Å of it. At −1, r²SCAN searched for a form that traps two further electrons on metals, of which one lies within 4.2 Å of that site or of the ion. Where there is none, or the level (+1/−1) lies over the conduction edge, it's a shallow donor as far as this search shows, and any such trap is at most metastable. Its starts had the ion at or beside its site, so that form and level are for an ion that has had no time to diffuse away. Parting into a neutral vacancy and a distant ion is often lower, and is estimated apart, where both were calculated. That adds the vacancy's formation energy to that of the added ion that is its cell's lowest in r²SCAN, with no interaction or barrier. Charge 0 wasn't searched, since all three traps of one electron that we tested gave it to the band in a larger cell. A hop moves the defect by over 1.5 Å, or changes which anions are bonded to each other. It keeps its charge all the way, and in r²SCAN has a barrier back of at least 0.15 eV. Ways on which the charge leaves for a band weren't aimed at, and don't count. A move of under 2.5 Å counts only if the ion both loses a metal and gains one. Changing places with an O was hardly searched. A hop may only cross the void that it's in, and leaving that can take several times as much, so the lowest doesn't show how mobile it is. Its hops were aimed at places between the film's atoms. Most leave its own site vacant, though an O may move in. Those by way of a second vacancy, which may be far lower, weren't searched. A hop's barrier is r²SCAN's highest saddle over the start, with no zero-point energy or correction for images. Where it has several, those within 0.1 eV of that one were tested too, and some lower ones, as where its prefactor is large. Its rate adds the waiting time over any of them that lengthens the wait by a quarter or more in some method. An untested one may still be the slowest. A rate is along that one way, and counts no time in any minimum but the start. A hop's end may fall further. A single hop may be undone, so these aren't the activation energies of diffusion. Climbing-image nudged elastic bands (NEBs) ran towards the likeliest neighbouring minima. A saddle was sought at each hump, and any that converged was relaxed down both sides, until saddles, or NEBs with no hump, joined the two ends, or a few rounds had run. The lowest hops found are given, with each sort of end in turn. Rates are from harmonic transition-state theory with quantum modes and no thermal expansion, times Skodje and Truhlar's tunnelling factor for a parabolic barrier. A prefactor is one saddle's rate divided by exp(−barrier/kT), so it includes the zero-point energy, which the barrier leaves out. Every method's rate has r²SCAN's prefactor, in which any other mode within 15 cm⁻¹ of zero counts as 15. The modes are the whole cell's, at the lower cutoff. Structures and charges are r²SCAN's. A way that was still unjoined after a few rounds of NEBs was dropped, unless those put it under every joined hop, in which case more were run. In, Ga and Zn count as bonded to O, F or N within 2.65, 2.35 and 2.5 Å, and to Cl within 0.35 more. Two anions are bonded within 2.1 Å, or 2.3 with Cl. A metal's count of O leaves out an added O₂. Its bond to O is broken or made if it passes that length by 0.15 Å on both sides.", "film's_making": "The film is modelled by 7 cubic, periodic and stoichiometric cells of 162 atoms, with no surface and no hydrogen of their own. A learned potential cooled each from a melt, at 10 K/ps from 1,900 to 700 K, at no pressure. 5 more of this film's cells were dropped for beginning to crystallise. r²SCAN relaxed the cells to zero pressure, though a cube keeps a shear stress of about 1 GPa, and aged them: it put a vacancy (neutral, and +2) or a proton at each O, or a hydride beside each metal atom, relaxed, undid that and relaxed again, and kept any form that was over 0.04 eV lower with no O–O or metal–metal bond. A wider search can still find lower ones. A sputtered or ALD film isn't made so, and its structure may differ.", "known_errors": "At 14 sites of seven such defects in two compositions, r²SCAN's search was repeated with about twice the starts and paths. Two, of F and Cl in an O's place, found lower starts and hadn't ended. Of the others' 14 lowest barriers, eight stayed within 0.05 eV, and six fell, by 3 to 23%, so a lower hop is often missed. Converged again in cells four times as large, in r²SCAN at the lower cutoff, 13 barriers moved by 0.06 eV (root mean square; 4% of their mean), and one of them by about 20%. Another, which moves 26 atoms, didn't converge there. At the same structures, 94 r²SCAN barriers, none of them O₂'s, differed in VASP by 0.05 eV (root mean square; 4% of their mean), and the oxide ion's by 9%. Against the RPA at the same structures, 131 barriers of F, Cl, N₂ and the oxide ion differed by 8% in r²SCAN, 4% in HSE06, 5% in DD-PBE0 and 14% in HISS (root mean squares, over their mean of 1.3 eV). These defects' prefactors weren't tested, and nor was the harmonic approximation.", "lab_check": "We know of no measured barrier or rate that is surely this defect's, so these values are unchecked.", "cell": {"atoms": "In36 Zn36 O90", "side_Å": 12.76, "film's_density_g/cm³": 6.32}, "site": "cell 4, site 126 (In4), an O that was chosen at random, apart from its cell's others", "charges": [{"charge": "+1", "start": {"it_is": "a fluoride ion", "its_anions": [{"atom": "F", "its_metals_(and_how_many_O_each_has)": "In at 2.15 Å (5 O), In at 2.19 Å (5 O), In at 2.50 Å (5 O), In at 2.54 Å (5 O)", "Bader_charge_e": -0.81}]}, "search": "18 relaxations at neighbouring places, 22 NEBs and 19 saddles, some of which may be the same", "hops": [{"hop": "F moves to another place", "its_move_Å": 4.49, "its_metals": {"kept": "none", "lost": "In4", "gained": "In2"}, "from_its_site_at_the_start_and_the_end_Å": [0.1, 4.6], "an_O_ends_within_1_Å_of_where_it_was": false, "saddles_on_the_way": 4, "film's_change": {"furthest_move": "F by 4.49 Å", "move_over_0.5_Å": "1 F, 7 O, 2 Zn and 3 In", "bonds_broken": "5 In–O and 4 Zn–O", "bonds_made": "3 In–O and 4 Zn–O"}, "saddle": {"its_unstable_mode_moves_most": "F", "its_anions": [{"atom": "F", "its_metals_(and_how_many_O_each_has)": "In at 2.06 Å (4 O), In at 2.09 Å (5 O)", "Bader_charge_e": -0.78}], "atoms_within_3.5_Å_of_the_moving_F_xyz": "F 0.00 0.00 0.00; In -0.46 1.98 0.28; In 0.97 -1.67 0.81; O 1.93 -1.21 -1.09; O -1.78 0.92 1.79; O -2.01 1.54 -1.00; In -1.77 -0.08 -2.50; O -0.41 -1.86 -2.47; O 0.98 -0.57 2.97; O 0.84 2.89 -1.12; In 1.50 -0.40 -2.92; O -0.41 -2.53 2.09; O -3.11 -0.92 -1.14", "imaginary_wavenumber_cm⁻¹": 51}, "end": {"it_is": "a fluoride ion", "its_anions": [{"atom": "F", "its_metals_(and_how_many_O_each_has)": "In at 2.09 Å (5 O), In at 2.24 Å (5 O)", "Bader_charge_e": -0.79}]}, "end_over_the_start_eV": {"r²SCAN": 1.57, "HSE06": 1.65, "DD-PBE0": 1.65, "HISS": 1.79, "HSE06, relaxed": 1.65}, "barrier_eV": {"r²SCAN": 2.0, "HSE06": 1.91, "DD-PBE0": 1.91, "HISS": 1.88}, "barrier's_range_across_methods": {"eV": 0.12, "percent_of_their_mean": 6}, "zero-point_change_eV": 0.03, "rates": {"100 °C": {"prefactor_THz": 1.3, "log10_of_the_rate_per_second": {"r²SCAN": -14.9, "HSE06": -13.6, "DD-PBE0": -13.7, "HISS": -13.3}, "range_in_decades": 1.6}, "250 °C": {"prefactor_THz": 1.6, "log10_of_the_rate_per_second": {"r²SCAN": -7.1, "HSE06": -6.2, "DD-PBE0": -6.2, "HISS": -5.9}, "range_in_decades": 1.1}, "400 °C": {"prefactor_THz": 1.7, "log10_of_the_rate_per_second": {"r²SCAN": -2.7, "HSE06": -2.0, "DD-PBE0": -2.1, "HISS": -1.9}, "range_in_decades": 0.9}}, "notes": ["At the saddle, a run in relaxed HSE06 failed.", "Much of the cell rearranges on the way, so its barrier and prefactor may depend strongly on the cell's size."]}], "barriers_of_the_other_hops_that_were_found,_in_r²SCAN_at_the_lower_cutoff_eV": [2.54, 2.6, 3.12, 3.36], "notes": ["r²SCAN's search also met a minimum 0.27 eV under the start, with the defect 3.0 Å away and 4 of the atoms moved by over 0.5 Å."]}], "note_on_the_runs": "A run of rough relaxations has up to four, with the time of all and the steps of the longest.", "run_times": ["rough r²SCAN relaxations of a search, in our DFT code, 5 runs (162 atoms): 397 to 1,611 s each on 4 vCPUs (AMD EPYC, AMD EPYC 9755, Intel Xeon).", "rough r²SCAN bands, with their saddles and descents, in our DFT code, 22 runs (162 atoms): 335 to 5,273 s each on 4 vCPUs (AMD EPYC, AMD EPYC 9755, Intel Xeon).", "r²SCAN saddle search and single point, in our DFT code (162 atoms): 272 s on 8 vCPUs (AMD EPYC).", "single points in HSE06, DD-PBE0, HISS, with the search for lower states, in our DFT code, 2 runs (162 atoms): 37 to 76 s each on one H100.", "r²SCAN relaxation and single point, in our DFT code (162 atoms): 168 s on 8 vCPUs (AMD EPYC).", "HSE06 relaxation and single point, in our DFT code (162 atoms): 21 s on one H100.", "the whole cell's rough r²SCAN force constants, by finite differences, in our DFT code, 2 runs (162 atoms): 181 to 190 s each on one H100."]}